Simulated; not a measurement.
{"formula": "RuAl4", "space_group": "Cm", "property": "Bader charges", "method": {"name": "r²SCAN, with Bader's analysis of the density", "program": "our DFT code", "known_error": "In our tests on over 100 crystals, our DFT code's and VASP's mean charges of an element differed by 0.01 e in the median, and by about 0.3 e at most, in perchlorates, where our DFT code's match a calculation with all the electrons."}, "notes": ["Sites are numbered by element in the order of the structure's list, and are given only where an element's atoms differ by 0.05 e or more.", "A Bader charge is not an oxidation state: in a salt it's usually smaller, and in an alloy it also counts how the atoms share the space.", "Our own script averages the atoms' charges, and gives any maximum of the density on a bond between two like atoms of a non-metal or metalloid to those atoms.", "Electrons between the atoms, as in an electride, count as an atom's unless the density has a maximum there."], "values": {"mean_charges_e": {"Ru": -4.57, "Al": 1.14}, "charges_of_unlike_sites_e": {"Ru1": -4.89, "Ru2": -4.41, "Al1": 1.39, "Al2": 1.34, "Al3": 1.33, "Al4": 0.79, "Al5": 1.31, "Al6": 1.24, "Al7": 0.82}, "mean_basin_volumes_Å3": {"Ru": 34.1, "Al": 10.1}}, "structure": {"cell": {"a": 5.109, "b": 17.679, "c": 5.03, "beta": 100.52}, "sites": [["Ru", "2a", 0, 0, 0], ["Ru", "4b", 0.1458, 0.3574, 0.6659], ["Al", "2a", 0.493, 0, 0.8556], ["Al", "2a", 0.8385, 0, 0.4851], ["Al", "4b", 0.1543, 0.1195, 0.7792], ["Al", "4b", 0.2798, 0.228, 0.3994], ["Al", "4b", 0.3095, 0.3727, 0.1887], ["Al", "4b", 0.3295, 0.0739, 0.3202], ["Al", "4b", 0.4559, 0.2481, 0.9237]], "relaxed_in": "r²SCAN", "starting_structure": "a guess, made by putting other elements into another crystal's structure, and relaxing or resizing it with learned potentials"}, "ground_state": {"method": "r²SCAN", "program": "our DFT code", "energy_above_hull_meV_per_atom": 47, "magnetic_order": "none"}, "run_times": {"this_property": ["Our DFT code, r²SCAN single point with Bader charges (15 atoms, 448 k-points): 30 s on 16 vCPUs (AMD EPYC)."]}}